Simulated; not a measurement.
{"property": "binding of a point defect to a dislocation", "host": "Rh", "host_structure": "fcc", "dislocation": "1/2⟨110⟩ 60° dislocation", "burgers_vector": "1/2⟨110⟩, 2.67 Å long", "line": "⟨110⟩", "glide_plane": "{111}", "defect": "interstitial Cl", "series": ["Interstitials at the 1/2⟨110⟩ 60° dislocation in Rh, by defect", "Interstitial Cl at the dislocations of Rh, by dislocation", "Interstitial Cl at the 1/2⟨110⟩ 60° dislocation in fcc elements, by host"], "definition": "The defect's energy in the perfect crystal less that at its best place found at the core, each over the same cell without it, so that a positive value means attraction. The defect is defined by the atoms added and removed, and may take any shape.", "cell": "A periodic cell of 630 atoms, 8.0 Å long along the line, has two straight dislocations of opposite sign. Each lies 24 Å from the nearest other, and the cell was strained to cancel its mean normal stresses across the line, which leaves shear stresses of up to 1.8 GPa. Like dislocations repeat every 41 Å on a glide plane, which makes a split or spread core narrower than a lone one. One dislocation takes the defect.", "method": "Plane-wave PAW DFT in our DFT code, at 0 K, with no vibrations or spin–orbit coupling. Every run has a cutoff of 330 eV (the middle of its fade, and below the program's default for many elements), with our DFT code's larger frozen core for Rh, and Gaussian smearing of 0.25 eV. PBEsol relaxed the structures, at its own lattice. The values in r²SCAN and RPBE are single points on those, scaled to each one's own volume. Each supercell's energy follows our DFT code's search for lower electronic states, magnetic ones included. The reference is a perfect supercell of 243 atoms with the same length along the line. Forces are under 0.02 eV/Å, with the atoms over 11 Å across the line from the defect held, on a 1×1×2 k-mesh that is shifted by a quarter step. Half-shifted meshes of 2×3×8 and 3×3×8 in the two cells, run from the same moments with no new search, change PBEsol's binding by +0.07 eV, which is added to each method's value. They also decide between places within 0.08 eV.", "search": "At the core the learned potential PET-MAD made 72 relaxations, from unlike hollows and other places and from random leaps. DFT relaxed 2 structures: the lowest of those. The perfect crystal was searched likewise, with 1 in DFT.", "known_errors": "This kind of calculation narrowly missed its check against measurements. r²SCAN gave 9 of 13 bindings within a factor of 1.5 (median error 18%), while H in Al, N in Fe, O in Ta and Ag in Al were 36 to 70% too weak. Differences between like cases had 13 of 16 signs right, but a median error of 53%, where 50% was allowed. That covers only the hosts Al, Fe, Ni, Cu, Ag, Ta and W. In a test with embedded-atom potentials, this cell bound a vacancy 15% more strongly in Al and 26% more strongly in Cu than a cell over twice as wide. In 5 DFT repeats, a line at least half as long again changed the binding by 0.015 eV (3%) on average. In 11 random cases, a search twice as wide and from another seed changed none by over 0.03 eV (3%). On nine bindings in Al, Cu, Mo and W, eight of them in smaller cells, r²SCAN in VASP differed by 0.012 eV (2%) on average, and by at most 0.035 eV (9%). On 27 in Al, Nb and Ta it differed by 0.029 eV (4%) on average, and most for Fe, whose moments differed too: by 0.12 eV (14%) in Ta, and by 0.23 eV in Nb, where our DFT code found no binding. In 58 tests of r²SCAN, PBEsol and RPBE on small cells, these settings gave forces within 0.5% of those at 600 eV with the default cores.", "binding_energy_eV": {"PBEsol": 2.75, "r²SCAN": 2.95, "RPBE": 2.64}, "agreement": "All find attraction. They span 0.31 eV, or 11% of their mean size.", "by_place": {"about": "PBEsol's binding at each unlike place that it relaxed, on the relaxations' mesh, plus the finer meshes' change of the best place's binding. So the other rows can be 0.1 eV off.", "columns": ["x from the core's middle (Å)", "y", "the clean site's volume (% over the crystal's)", "nearest atoms", "binding (eV)"], "rows": [[-3.5, 1.4, 3.6, "5 Rh at 2.19–2.42 Å", 2.75], [-4.2, 2.0, 5.6, "6 Rh at 2.18–2.48 Å", 2.57]]}, "structures_in_PBEsol": {"about": "Of the main states. Atoms are given in Å from the guest, with z along the line, and at the core y normal to {111}. The crystal's nearest neighbours are 2.67 Å apart. An interstitial's clean site is the six nearest atoms of the clean cell. A Löwdin charge depends on its basis, and suits only a comparison of the two places.", "clean_core": {"atoms_unlike_the_crystal's_by_common_neighbour_analysis_in_2.67_ang_of_line": {"hcp": 7, "other": 3}}, "at_the_core": {"ang_from_the_core's_middle": 3.8, "side": "away from the extra half-plane (stretched)", "clean_site's_Voronoi_volume_percent_over_the_crystal's": 3.6, "nearest_atoms": "5 Rh at 2.19–2.42 Å", "host_atoms_that_moved_over_0.3_bonds": 0, "Lowdin_charge_e": 0.27, "moment_added_to_the_cell_muB": 0.0, "atoms": ["Cl 0.00 0.00 0.00", "Rh -2.18 -0.09 0.09", "Rh 1.32 -0.05 1.76", "Rh 1.41 -0.06 -1.70", "Rh 0.04 2.24 0.26", "Rh 0.67 -2.33 -0.06", "Rh -1.55 -2.29 1.34", "Rh -1.56 -2.29 -1.35", "Rh -0.12 2.06 -2.45", "Rh -2.01 -0.02 -2.59", "Rh -2.01 0.00 2.76", "Rh 2.60 2.14 -0.98", "Rh 3.51 -0.05 0.14", "Rh -2.51 2.20 -1.17", "Rh -0.08 2.10 2.90", "Rh 0.65 -2.36 2.65", "Rh -2.50 2.21 1.51", "Rh 0.67 -2.38 -2.72", "Rh 2.63 2.12 1.68", "Rh 2.86 -2.27 1.29", "Rh 2.89 -2.29 -1.40", "Rh 0.26 -0.17 -3.95"]}, "in_the_perfect_crystal": {"nearest_atoms": "6 Rh at 2.13–2.14 Å", "host_atoms_that_moved_over_0.3_bonds": 0, "Lowdin_charge_e": 0.61, "moment_added_to_the_cell_muB": 0.0, "atoms": ["Cl 0.00 0.00 0.00", "Rh -0.88 -1.24 1.49", "Rh 0.88 1.25 1.49", "Rh -0.88 -1.25 -1.49", "Rh 0.88 1.24 -1.49", "Rh -1.75 1.24 0.00", "Rh 1.75 -1.24 0.00", "Rh -1.57 1.11 -2.69", "Rh 1.58 -1.11 2.70", "Rh -1.58 1.12 2.70", "Rh 1.58 -1.12 -2.70", "Rh -3.15 -1.11 0.00", "Rh 3.15 1.11 0.00", "Rh 0.00 3.35 0.00", "Rh 0.00 -3.35 0.00"]}}, "run_times": ["PBEsol relaxation of the host alone in the dipole's cell, with a search for lower electronic states, in our DFT code (630 atoms): 153 s on one H200.", "a search of a defect's sites and shapes, with the learned potential PET-MAD, 2 runs (243 to 630 atoms): 361 to 565 s each on 16 vCPUs (AMD EPYC).", "PBEsol relaxation of the defect in the dipole's cell, with a search for lower electronic states, in our DFT code, 2 runs (631 atoms): 137 to 145 s each on one H200.", "PBEsol single point of the host alone in the dipole's cell, on a finer mesh, in our DFT code (630 atoms): 138 s on one H200.", "PBEsol single point of the defect in the dipole's cell, on a finer mesh, in our DFT code (631 atoms): 133 s on one H200.", "r²SCAN single point of the defect in the dipole's cell, with a search for lower electronic states, in our DFT code (631 atoms): 232 s on one H200.", "r²SCAN single point of the host alone in the dipole's cell, with a search for lower electronic states, in our DFT code (630 atoms): 235 s on one H200.", "RPBE single point of the defect in the dipole's cell, with a search for lower electronic states, in our DFT code (631 atoms): 139 s on one H200.", "RPBE single point of the host alone in the dipole's cell, with a search for lower electronic states, in our DFT code (630 atoms): 135 s on one H200.", "PBEsol relaxation of the host alone in the perfect supercell, with a search for lower electronic states, in our DFT code (243 atoms): 627 s on 16 vCPUs (AMD EPYC).", "PBEsol relaxation of the defect in the perfect supercell, with a search for lower electronic states, in our DFT code (244 atoms): 707 s on 16 vCPUs (AMD EPYC).", "PBEsol single point of the host alone in the perfect supercell, on a finer mesh, in our DFT code (243 atoms): 26 s on one H100.", "PBEsol single point of the defect in the perfect supercell, on a finer mesh, in our DFT code (244 atoms): 25 s on one H200.", "r²SCAN single point of the defect in the perfect supercell, with a search for lower electronic states, in our DFT code (244 atoms): 1,247 s on 16 vCPUs (AMD EPYC).", "r²SCAN single point of the host alone in the perfect supercell, with a search for lower electronic states, in our DFT code (243 atoms): 1,103 s on 16 vCPUs (AMD EPYC).", "RPBE single point of the defect in the perfect supercell, with a search for lower electronic states, in our DFT code (244 atoms): 716 s on 16 vCPUs (AMD EPYC).", "RPBE single point of the host alone in the perfect supercell, with a search for lower electronic states, in our DFT code (243 atoms): 514 s on 16 vCPUs (AMD EPYC)."]}